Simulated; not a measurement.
{"series": "Ordered monolayers: R–PO(OH)₂ → RPO₃H* + ½ H₂; bare Ag(111); 3.47 molecules per nm²", "what_changes": "the tail", "about": "These values are gathered from the members' own records, and the series may have further members that aren't given here. A pair of members is compared in the methods that have both. The methods disagree on it if two put it in opposite orders, each by more than any stated margin, and it's otherwise too close to tell if one is within that margin. Signs are counted likewise. A percentage is null where the mean size is within the margin. Agreement between methods doesn't show that they're right.", "quantities": [{"quantity": "the energy of the equation, per molecule, in eV", "methods_and_checks": ["Plane-wave PAW DFT in VASP 6.6.1, at 0 K with no vibrations. rev-vdW-DF2 relaxed the structures, and r²SCAN+rVV10, optB88-vdW and BEEF-vdW are single points on those. These calculations missed our marks against measured monolayers, as their changes of work function are off by 69 to 87%, mostly too negative, and their energies are unchecked. A second, harder search of 55 random layers found a packing over 0.1 eV lower for 3 of them, by up to 0.3 eV (16%). It moved their changes of work function, which depend strongly on the packing, by about 0.14 eV (12%) on average, and by up to 1.6 eV."], "members": [{"member": "R = ethyl", "rev-vdW-DF2": -1.18, "r²SCAN+rVV10": -1.46, "optB88-vdW": -1.38, "BEEF-vdW": -0.81}, {"member": "R = butyl", "rev-vdW-DF2": -1.33, "r²SCAN+rVV10": -1.62, "optB88-vdW": -1.6, "BEEF-vdW": -0.93}, {"member": "R = 1H,1H,2H,2H-perfluorohexyl", "rev-vdW-DF2": -1.45, "r²SCAN+rVV10": -1.85, "optB88-vdW": -1.86, "BEEF-vdW": -1.19}, {"member": "R = pentafluorophenyl", "rev-vdW-DF2": -1.46, "r²SCAN+rVV10": -1.84, "optB88-vdW": -1.81, "BEEF-vdW": -1.07}, {"member": "R = phenyl", "rev-vdW-DF2": -1.32, "r²SCAN+rVV10": -1.62, "optB88-vdW": -1.58, "BEEF-vdW": -0.97}, {"member": "R = benzyl", "rev-vdW-DF2": -1.48, "r²SCAN+rVV10": -1.79, "optB88-vdW": -1.78, "BEEF-vdW": -1.0}, {"member": "R = octyl", "rev-vdW-DF2": -1.65, "r²SCAN+rVV10": -1.93, "optB88-vdW": -2.05, "BEEF-vdW": -1.21}, {"member": "R = 1H,1H,2H,2H-perfluorodecyl", "rev-vdW-DF2": -1.71, "r²SCAN+rVV10": -2.2, "optB88-vdW": -2.36, "BEEF-vdW": -1.58}, {"member": "R = 11-aminoundecyl", "rev-vdW-DF2": -1.99, "r²SCAN+rVV10": -2.27, "optB88-vdW": -2.52, "BEEF-vdW": -1.48}, {"member": "R = 11-hydroxyundecyl", "rev-vdW-DF2": -1.97, "r²SCAN+rVV10": -2.26, "optB88-vdW": -2.51, "BEEF-vdW": -1.48}, {"member": "R = undec-10-enyl", "rev-vdW-DF2": -1.88, "r²SCAN+rVV10": -2.17, "optB88-vdW": -2.38, "BEEF-vdW": -1.4}, {"member": "R = undecyl", "rev-vdW-DF2": -1.89, "r²SCAN+rVV10": -2.17, "optB88-vdW": -2.39, "BEEF-vdW": -1.4}, {"member": "R = 12,12,12-trifluorododecyl", "rev-vdW-DF2": -2.02, "r²SCAN+rVV10": -2.31, "optB88-vdW": -2.59, "BEEF-vdW": -1.63}, {"member": "R = biphenyl-4-yl", "rev-vdW-DF2": -1.58, "r²SCAN+rVV10": -1.9, "optB88-vdW": -1.97, "BEEF-vdW": -1.17}, {"member": "R = dodecyl", "rev-vdW-DF2": -1.99, "r²SCAN+rVV10": -2.27, "optB88-vdW": -2.53, "BEEF-vdW": -1.49}, {"member": "R = octadecyl", "rev-vdW-DF2": -2.51, "r²SCAN+rVV10": -2.78, "optB88-vdW": -3.26, "BEEF-vdW": -1.92}], "agreement": {"margin": 0.1, "all methods": {"on_each_member's_sign": {"agree": 16, "disagree": 0}, "on_each_pair's_order": {"agree": 87, "disagree": 2, "too_close_to_tell": 31}}, "r²SCAN+rVV10 against rev-vdW-DF2": {"on_each_member's_sign": {"agree": 16, "disagree": 0}, "on_each_pair's_order": {"agree": 91, "disagree": 0, "too_close_to_tell": 29}, "mean_difference": -0.314, "mean_absolute_difference_as_percent_of_the_mean_size": 18.4, "mean_absolute_difference_in_changes_between_members_as_percent_of_their_mean_size": 13.9}, "optB88-vdW against rev-vdW-DF2": {"on_each_member's_sign": {"agree": 16, "disagree": 0}, "on_each_pair's_order": {"agree": 100, "disagree": 0, "too_close_to_tell": 20}, "mean_difference": -0.448, "mean_absolute_difference_as_percent_of_the_mean_size": 26.1, "mean_absolute_difference_in_changes_between_members_as_percent_of_their_mean_size": 44.4}, "BEEF-vdW against rev-vdW-DF2": {"on_each_member's_sign": {"agree": 16, "disagree": 0}, "on_each_pair's_order": {"agree": 88, "disagree": 2, "too_close_to_tell": 30}, "mean_difference": 0.417, "mean_absolute_difference_as_percent_of_the_mean_size": 24.4, "mean_absolute_difference_in_changes_between_members_as_percent_of_their_mean_size": 29.9}}}, {"quantity": "the change of work function, in eV", "methods_and_checks": ["Plane-wave PAW DFT in VASP 6.6.1, at 0 K with no vibrations. rev-vdW-DF2 relaxed the structures, and r²SCAN+rVV10, optB88-vdW and BEEF-vdW are single points on those. These calculations missed our marks against measured monolayers, as their changes of work function are off by 69 to 87%, mostly too negative, and their energies are unchecked. A second, harder search of 55 random layers found a packing over 0.1 eV lower for 3 of them, by up to 0.3 eV (16%). It moved their changes of work function, which depend strongly on the packing, by about 0.14 eV (12%) on average, and by up to 1.6 eV."], "members": [{"member": "R = ethyl", "rev-vdW-DF2": -0.53, "r²SCAN+rVV10": -0.49, "optB88-vdW": -0.47, "BEEF-vdW": -0.34}, {"member": "R = butyl", "rev-vdW-DF2": -0.61, "r²SCAN+rVV10": -0.57, "optB88-vdW": -0.58, "BEEF-vdW": -0.42}, {"member": "R = 1H,1H,2H,2H-perfluorohexyl", "rev-vdW-DF2": 1.17, "r²SCAN+rVV10": 1.24, "optB88-vdW": 1.22, "BEEF-vdW": 1.41}, {"member": "R = pentafluorophenyl", "rev-vdW-DF2": 1.09, "r²SCAN+rVV10": 1.09, "optB88-vdW": 1.1, "BEEF-vdW": 1.29}, {"member": "R = phenyl", "rev-vdW-DF2": -0.72, "r²SCAN+rVV10": -0.68, "optB88-vdW": -0.69, "BEEF-vdW": -0.52}, {"member": "R = benzyl", "rev-vdW-DF2": -0.56, "r²SCAN+rVV10": -0.5, "optB88-vdW": -0.48, "BEEF-vdW": -0.35}, {"member": "R = octyl", "rev-vdW-DF2": -0.61, "r²SCAN+rVV10": -0.57, "optB88-vdW": -0.58, "BEEF-vdW": -0.43}, {"member": "R = 1H,1H,2H,2H-perfluorodecyl", "rev-vdW-DF2": 1.18, "r²SCAN+rVV10": 1.25, "optB88-vdW": 1.22, "BEEF-vdW": 1.42}, {"member": "R = 11-aminoundecyl", "rev-vdW-DF2": -1.19, "r²SCAN+rVV10": -1.15, "optB88-vdW": -1.16, "BEEF-vdW": -0.98}, {"member": "R = 11-hydroxyundecyl", "rev-vdW-DF2": -0.09, "r²SCAN+rVV10": -0.05, "optB88-vdW": -0.06, "BEEF-vdW": 0.09}, {"member": "R = undec-10-enyl", "rev-vdW-DF2": -0.38, "r²SCAN+rVV10": -0.33, "optB88-vdW": -0.35, "BEEF-vdW": -0.19}, {"member": "R = undecyl", "rev-vdW-DF2": -0.52, "r²SCAN+rVV10": -0.48, "optB88-vdW": -0.5, "BEEF-vdW": -0.33}, {"member": "R = 12,12,12-trifluorododecyl", "rev-vdW-DF2": 0.66, "r²SCAN+rVV10": 0.72, "optB88-vdW": 0.69, "BEEF-vdW": 0.85}, {"member": "R = biphenyl-4-yl", "rev-vdW-DF2": -0.63, "r²SCAN+rVV10": -0.6, "optB88-vdW": -0.61, "BEEF-vdW": -0.45}, {"member": "R = dodecyl", "rev-vdW-DF2": -0.59, "r²SCAN+rVV10": -0.55, "optB88-vdW": -0.57, "BEEF-vdW": -0.4}, {"member": "R = octadecyl", "rev-vdW-DF2": -0.6, "r²SCAN+rVV10": -0.56, "optB88-vdW": -0.56, "BEEF-vdW": -0.41}], "agreement": {"margin": 0.3, "all methods": {"on_each_member's_sign": {"agree": 14, "disagree": 0, "too_close_to_tell": 2}, "on_each_pair's_order": {"agree": 72, "disagree": 0, "too_close_to_tell": 48}}, "r²SCAN+rVV10 against rev-vdW-DF2": {"on_each_member's_sign": {"agree": 15, "disagree": 0, "too_close_to_tell": 1}, "on_each_pair's_order": {"agree": 72, "disagree": 0, "too_close_to_tell": 48}, "mean_difference": 0.0438, "mean_absolute_difference_as_percent_of_the_mean_size": 6.3, "mean_absolute_difference_in_changes_between_members_as_percent_of_their_mean_size": 2.1}, "optB88-vdW against rev-vdW-DF2": {"on_each_member's_sign": {"agree": 15, "disagree": 0, "too_close_to_tell": 1}, "on_each_pair's_order": {"agree": 72, "disagree": 0, "too_close_to_tell": 48}, "mean_difference": 0.0344, "mean_absolute_difference_as_percent_of_the_mean_size": 4.9, "mean_absolute_difference_in_changes_between_members_as_percent_of_their_mean_size": 2.3}, "BEEF-vdW against rev-vdW-DF2": {"on_each_member's_sign": {"agree": 14, "disagree": 0, "too_close_to_tell": 2}, "on_each_pair's_order": {"agree": 72, "disagree": 0, "too_close_to_tell": 48}, "mean_difference": 0.198, "mean_absolute_difference_as_percent_of_the_mean_size": 28.5, "mean_absolute_difference_in_changes_between_members_as_percent_of_their_mean_size": 2.4}}}]}